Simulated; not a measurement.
{"material": "P4/mmm NbIr(100) on Cmcm Sr₂Ta₂O₇(010)", "family": "metals on semiconductors and insulators", "design": {"substrate": "Sr2Ta2O7", "film": "NbIr", "fit": 1}, "method": "One abrupt interface between two stoichiometric slabs in vacuum, at 0 K, with the film strained to the substrate. Indices are on the axes of each space group's standard setting. Each crystal was relaxed beforehand in r²SCAN+rVV10 in VASP. The learned potential PET-MAD ranked its faces and endings, and with D3 chose the arrangement, and but for magnetic metals and some other magnets set the film's thinning and inner displacements and each slab's far face, which DFT holds as they are. r²SCAN+rVV10 in our DFT code (PAW, 480 eV, dipole correction) relaxed up to 6 Å on each side of the interface, and the same atoms of each slab alone, for up to three pairs of endings. The values are those of the pair with the highest work of separation less the cost of its two cuts, which is the potential's less what the bare slabs gain in DFT. Band edges are those of the unstrained bulk crystals in HSE06, plus any spin–orbit shift from r²SCAN in VASP, lined up by the atoms' potentials in each slab's middle, and followed to the interface along any field there.", "check_against_measurements": {"summary": "The barriers were compared with published measurements on 249 pairs, whatever face was measured and with a pair's two barriers related by its measured gap, and were 0.45 eV off for electrons and 0.53 for holes (root mean square), with the largest misses on wide gaps. Their differences between two substrates under one metal beat predicting none, though for electrons only narrowly without the gaps of over 5 eV, but those between two metals on one substrate didn't: they were 0.44 eV off against 0.38, though 70% of those measured at 0.2 eV or more had the right sign. The works were compared with those of 62 pairs, mostly from liquid drops on ceramics or glass and then raised by 28% (the median by which the solid metals' calculated surface energies exceed their liquids' measured surface tensions), and were 0.76 J/m² too high on average, most of all on nitrides, SiC and diamond, and their differences were worse than predicting none (1.04 against 0.54 J/m²). The dipole is unchecked. Where two metals' barriers were calculated to differ by 0.65 eV or more, the measured difference was typically a third of that, so a ranking of metals is the calculation's, and may not hold in real contacts. The 25 electron barriers that were calculated at 0.6 eV or less, with 1.5 eV or more for holes, were 0.5 eV too low on average. About a fifth of the library was added after this comparison: most of its magnets, ordered alloys and semimetals, every crystal of over 24 atoms, and those with Pr, Nd or a noble gas. Eleven electron barriers with those metals, seven of them Cr's, were then 0.77 eV off, or 0.43 without Cr on BN, which was 2.2 eV too low. Three more were stopped unfinished.", "properties": {"electron barrier": {"bar": "missed, with an error in a change of substrate of 0.63 eV, against a bar of 0.40 and 1.31 for predicting no change", "least_change_taken_as_resolved": "0.65 eV"}, "hole barrier": {"bar": "missed, with an error in a change of substrate of 0.80 eV, against a bar of 0.40 and 1.71 for predicting no change", "least_change_taken_as_resolved": "0.8 eV"}}, "failed": {"a barrier's change between two metals on one substrate": "an error of 0.44 eV, against a bar of 0.40 and 0.38 for predicting no change", "work of separation": "an error in a change of 1.04 J/m², against a bar of 0.45 and 0.54 for predicting no change"}}, "known_limit": "Against measurements of liquid metals on crystals with a gap, this method's works of separation did worse than predicting no change. They are those of ideal, clean faces, and can be many times the measured ones, above all on diamond, SiC and nitrides. Our DFT code often warns that a k-mesh, which is shifted off Γ, lacks the crystal's symmetry. For 107 bulk crystals with that warning, the HSE06 gaps were within 0.1 eV of VASP's. Its effect on the slabs is untested.", "warnings": ["Nothing tests how far the two crystals would react in time, or whether this interface could be grown. Other faces, endings or oxygen contents can give very different values."], "caution": "Some of these results are doubtful; see the notes after them.", "substrate": {"formula": "Sr2Ta2O7", "space_group": "Cmcm", "lattice_lengths_A": [3.955, 27.185, 5.689], "face": "(010)", "cells_in_the_ending": 1, "outer_planes_before_relaxing": "SrO₂, TaO at 1.6 Å", "on_the_relaxed_bare_face": "each element's outermost atom lies at a depth of 0.0 Å for O, 0.5 Å for Sr and 1.2 Å for Ta", "hse06_gap_eV": 4.36, "r2scan_rvv10_gap_without_spin_orbit_coupling_eV": 3.43, "spin_orbit_coupling_included": true, "bare_ionisation_energy_eV": 7.57, "bare_electron_affinity_eV": 3.21}, "film": {"formula": "NbIr", "space_group": "P4/mmm", "lattice_lengths_A": [2.853, 2.853, 3.857], "face": "(100)", "cells_in_the_ending": 1, "outer_planes_before_relaxing": "Nb, Ir at 1.4 Å, Nb at 2.9 Å", "on_the_relaxed_bare_face": "each element's outermost atom lies at a depth of 0.0 Å for Nb and 1.2 Å for Ir", "note": "The lattice lengths are the unstrained crystal's, and the bare levels the strained film's.", "bare_work_function_eV": 3.79}, "fit": "2 cells of NbIr(100) on 1 of Sr₂Ta₂O₇(010), with [001] along [100], in 22.5 Å² and 64 atoms; the film is strained by +2.5% and −0.3% in the plane and −1.0% along its normal", "values": {"electron_barrier_eV": -0.14, "hole_barrier_eV": 4.49, "work_of_separation_J_per_m2": 2.34, "shortest_distance_across_A": 2.16, "interface_dipole_eV": 0.71}, "standard_errors": {"electron_barrier_eV": 0.2, "hole_barrier_eV": 0.2, "interface_dipole_eV": 0.2}, "definitions": {"electron_barrier_eV": "The substrate's conduction edge less the Fermi level.", "hole_barrier_eV": "The Fermi level less the substrate's valence edge.", "work_of_separation_J_per_m2": "The energy to part the interface into two relaxed slabs, with the film still strained.", "shortest_distance_across_A": "The shortest distance between an atom of the substrate and one of the film.", "interface_dipole_eV": "How far joining raises the film's levels against the substrate's, from where a common vacuum level puts them.", "standard_errors": "Rough allowances for tied endings, a field in a slab, charge in r²SCAN's bands or a semimetal's gap on the k-mesh. They aren't statistical, and leave out the method's own error."}, "search": ["the learned potential PET-MAD, with D3's dispersion, relaxed 32 placings of 2 pairs of endings, and has a work of separation of 2.63 J/m² for this one", "Sr₂Ta₂O₇ ends, before relaxing and in one cell of its face, in SrO₂, TaO at 1.6 Å", "NbIr ends, before relaxing and in one cell of its face, in Nb, Ir at 1.4 Å, Nb at 2.9 Å", "NbIr's (100) is (110) on the fcc-like axes that are often used for it"], "other_endings": ["in the same DFT with NbIr ending in Ir, Nb at 1.4 Å, Ir at 2.9 Å, which ranks 0.85 J/m² behind: electron barrier 0.10 eV, hole barrier 4.26 eV, dipole +1.18 eV and work of separation 1.52 J/m², with a bare work function of 4.50 eV for NbIr and Ir–O nearest across (its joined cell's furthest atom, of Sr, moved 0.39 Å; less sure, for charge in r²SCAN's own bands)"], "bonding": "shortest distance across 2.16 Å (Nb–O, the film's atom first); contacts within 1.17 times their covalent radii and 0.7 Å of both atoms' shortest: Nb–O 17.8 per nm² at 2.16–2.24 Å", "structure": {"cell_A": [[3.955, 0.0, 0.0], [0.0, 5.689, 0.0], [0.0, 0.0, 53.76]], "symbols": "Sr O O Ta O O O Ta Sr O O O O Sr Ta O O O Ta O O Sr Sr O O Ta O O O Ta Sr O O O O Sr Ta O O O Ta O O Sr Ir Nb Ir Nb Ir Nb Ir Nb Ir Nb Ir Nb Ir Nb Ir Nb Ir Nb Ir Nb", "substrate_atoms": 44, "positions_from_the_learned_potential_A": [[0.0, 4.26, 7.96], [1.98, 2.86, 7.46], [1.98, 5.66, 7.47], [1.98, 1.42, 8.57], [0.0, 1.42, 8.94], [1.97, 2.82, 10.3], [1.98, 0.03, 10.3], [1.98, 4.27, 11.53], [0.01, 1.42, 11.54], [0.0, 4.27, 11.74], [1.98, 2.84, 13.02], [1.98, 0.0, 13.02], [3.95, 1.42, 14.3], [3.95, 4.27, 14.47], [1.98, 1.42, 14.52], [1.98, 2.89, 15.72], [1.98, 5.64, 15.72], [3.95, 4.27, 17.08], [1.98, 4.27, 17.37], [1.98, 2.91, 18.64], [1.98, 5.63, 18.64], [3.95, 1.42, 18.81], [1.98, 4.27, 20.82], [0.0, 2.78, 20.99], [0.0, 0.06, 20.99], [0.0, 1.42, 22.26], [1.98, 1.42, 22.55], [3.95, 2.8, 23.91], [3.95, 0.05, 23.91], [0.0, 4.27, 25.11], [1.98, 1.42, 25.16], [1.98, 4.27, 25.33], [0.0, 2.84, 26.61], [0.0, 0.0, 26.61], [1.98, 1.42, 28.01], [1.98, 4.27, 28.01], [3.95, 1.42, 28.02], [3.95, 2.84, 29.4], [3.95, 0.01, 29.41], [1.98, 4.27, 30.68], [3.95, 4.27, 30.89], [3.95, 2.74, 32.15], [3.94, 0.11, 32.15], [1.97, 1.42, 30.97], [1.97, 5.65, 46.3], [3.95, 4.23, 45.16], [1.98, 5.65, 43.62], [0.0, 4.23, 42.22], [1.98, 5.65, 40.79], [0.0, 4.23, 39.38], [1.98, 5.65, 37.95], [3.95, 4.23, 36.57], [1.98, 5.66, 35.07], [0.01, 4.26, 33.75], [1.97, 2.81, 46.3], [3.95, 1.39, 45.16], [1.98, 2.81, 43.62], [0.0, 1.38, 42.22], [1.98, 2.81, 40.79], [0.0, 1.38, 39.38], [1.98, 2.81, 37.95], [0.0, 1.39, 36.63], [1.97, 2.81, 35.06], [3.95, 1.42, 33.82]], "relaxed_positions_A": [[0.0, 4.26, 7.96], [1.98, 2.86, 7.46], [1.98, 5.66, 7.47], [1.98, 1.42, 8.57], [0.0, 1.42, 8.94], [1.97, 2.82, 10.3], [1.98, 0.03, 10.3], [1.98, 4.27, 11.53], [0.01, 1.42, 11.54], [0.0, 4.27, 11.74], [1.98, 2.84, 13.02], [1.98, 0.0, 13.02], [3.95, 1.42, 14.3], [3.95, 4.27, 14.47], [1.98, 1.42, 14.52], [1.98, 2.89, 15.72], [1.98, 5.64, 15.72], [3.95, 4.27, 17.08], [1.98, 4.27, 17.37], [1.98, 2.91, 18.64], [1.98, 5.63, 18.64], [3.95, 1.42, 18.81], [1.98, 4.27, 20.82], [0.0, 2.78, 20.99], [0.0, 0.06, 20.99], [0.0, 1.42, 22.26], [1.98, 1.42, 22.55], [3.95, 2.8, 23.91], [3.95, 0.05, 23.91], [0.0, 4.27, 25.11], [1.98, 1.42, 25.16], [1.98, 4.27, 25.33], [0.0, 2.84, 26.61], [0.0, 0.0, 26.61], [1.98, 1.42, 28.0], [1.98, 4.27, 28.02], [3.95, 1.42, 28.03], [3.95, 2.85, 29.4], [3.95, -0.01, 29.4], [1.98, 4.27, 30.75], [3.95, 4.27, 30.89], [3.95, 2.77, 32.18], [3.95, 0.07, 32.18], [1.98, 1.42, 31.06], [1.97, 5.67, 46.32], [3.95, 4.25, 45.18], [1.98, 5.67, 43.64], [-0.0, 4.24, 42.24], [1.98, 5.67, 40.81], [-0.0, 4.24, 39.4], [1.98, 5.66, 38.01], [3.95, 4.24, 36.61], [1.98, 5.67, 35.14], [-0.0, 4.26, 33.84], [1.97, 2.82, 46.32], [3.95, 1.4, 45.18], [1.98, 2.82, 43.64], [-0.0, 1.4, 42.24], [1.98, 2.82, 40.81], [-0.0, 1.4, 39.4], [1.98, 2.82, 38.01], [-0.0, 1.4, 36.65], [1.98, 2.83, 35.14], [3.95, 1.42, 33.87]], "largest_force_eV_per_A": 0.016}, "notes_on_the_results": {"warnings": ["The Fermi level has reached r²SCAN's own conduction band, whose carriers hold it back, so the barriers are less sure. The edges are read just behind the relaxed atoms.", "A negative barrier's size isn't reliable, since the edges were corrected after the charge had settled, and the k-mesh misses the band's extremum. It means that there is little or no barrier, and that the other is about the gap.", "The joined cell has rearranged, moving an atom of Sr in Sr₂Ta₂O₇ by 1.3 Å, and another search could end elsewhere."]}, "run_times": ["structure search with the learned potential PET-MAD and D3 (64 atoms): 148 s on 16 vCPUs (AMD EPYC).", "r²SCAN+rVV10 potentials and edges of a bulk crystal in our DFT code (22 atoms): 7 s on 16 vCPUs (AMD EPYC).", "HSE06 band edges of a bulk crystal in our DFT code (22 atoms): 16 s on 60 vCPUs (Intel Xeon).", "r²SCAN+rVV10 relaxation of a slab in our DFT code, 5 runs (20 to 64 atoms): 27 to 316 s each on 16 vCPUs (AMD EPYC, Intel Xeon).", "r²SCAN+rVV10 single point of a slab in our DFT code, 5 runs (20 to 64 atoms): 33 to 136 s each on 16 vCPUs (AMD EPYC, Intel Xeon)."]}